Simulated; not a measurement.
{"material": "I4₁/amd TbPO₄(100) on I-42d AgGaTe₂(101)", "family": "junctions of semiconductors and insulators", "design": {"substrate": "AgGaTe2", "film": "TbPO4", "fit": 1}, "method": "One abrupt interface between two stoichiometric slabs in vacuum, at 0 K, with the film strained to the substrate. Indices are on the axes of each space group's standard setting. Each crystal was relaxed beforehand in r²SCAN+rVV10 in VASP. The learned potential PET-MAD ranked its faces and endings, and with D3 chose the arrangement, and but for magnetic metals and some other magnets set the film's thinning and inner displacements and each slab's far face, which DFT holds as they are. r²SCAN+rVV10 in our DFT code (PAW, 480 eV, dipole correction) relaxed up to 6 Å on each side of the interface, and the same atoms of each slab alone, for up to three pairs of endings. The values are those of the pair with the highest work of separation less the cost of its two cuts, which is the potential's less what the bare slabs gain in DFT. Band edges are those of the unstrained bulk crystals in HSE06, plus any spin–orbit shift from r²SCAN in VASP, lined up by the atoms' potentials in each slab's middle, and followed to the interface along any field there.", "check_against_measurements": {"summary": "The valence offsets were compared with published measurements on 103 pairs, whatever face was measured, and the conduction offsets on 40, many of them derived from measured gaps. They were 0.91 and 0.93 eV off (root mean square). Half of the valence offsets were within 0.38 eV, but 19 missed by over 1 eV, and the worst by 3.9 eV. Sorted afterwards, those with a face that is said to be made neutral by a partly filled plane, or with a warning of a field, did no better than predicting no change, and those with a gap of over 6 eV were about 1.2 eV off. The work and the dipole are unchecked. About a fifth of the library was added after this comparison: most of its magnets, ordered alloys and semimetals, every crystal of over 24 atoms, and those with Pr, Nd or a noble gas.", "properties": {"valence offset": {"bar": "missed, with a mean error in a change of 0.92 eV, against a bar of 0.35 and 1.76 for predicting no change", "least_change_taken_as_resolved": "0.95 eV"}, "conduction offset": {"bar": "missed, with a mean error in a change of 0.70 eV, against a bar of 0.35 and 1.42 for predicting no change", "least_change_taken_as_resolved": "0.95 eV"}}}, "known_limit": "Where our DFT code holds a lanthanide's 4f shell in the core, it uses pslibrary's PAW files with an added f projector. That projector was set by agreement with VASP, so a repeat in VASP isn't wholly independent. Our DFT code often warns that a k-mesh, which is shifted off Γ, lacks the crystal's symmetry. For 107 bulk crystals with that warning, the HSE06 gaps were within 0.1 eV of VASP's. Its effect on the slabs is untested.", "warnings": ["The 4f electrons of Tb are held in the core, as for a trivalent atom, by pslibrary's PAW files with an added f projector that was set by agreement with VASP.", "Nothing tests how far the two crystals would react in time, or whether this interface could be grown. Other faces, endings or oxygen contents can give very different values."], "caution": "Some of these results are doubtful; see the notes after them.", "substrate": {"formula": "AgGaTe2", "space_group": "I-42d", "lattice_lengths_A": [6.32, 6.32, 12.068], "face": "(101)", "cells_in_the_ending": 1, "outer_planes_before_relaxing": "Te, Ga at 0.6 Å, Te at 1.3 Å, Ga at 2.0 Å", "on_the_relaxed_bare_face": "each element's outermost atom lies at a depth of 0.0 Å for Te, 1.2 Å for Ga and 3.2 Å for Ag", "hse06_gap_eV": 1.06, "r2scan_rvv10_gap_without_spin_orbit_coupling_eV": 0.77, "spin_orbit_coupling_included": true, "bare_ionisation_energy_eV": 5.22, "bare_electron_affinity_eV": 4.16}, "film": {"formula": "TbPO4", "space_group": "I4_1/amd", "lattice_lengths_A": [6.882, 6.882, 6.04], "face": "(100)", "cells_in_the_ending": 1, "outer_planes_before_relaxing": "O₂, Tb₂P₂O₄ at 1.2 Å, O₂ at 2.4 Å", "on_the_relaxed_bare_face": "each element's outermost atom lies at a depth of 0.0 Å for O, 1.1 Å for P and 1.2 Å for Tb", "note": "The lattice lengths are the unstrained crystal's, and the bare levels the strained film's.", "hse06_gap_eV": 7.91, "r2scan_rvv10_gap_without_spin_orbit_coupling_eV": 6.7, "spin_orbit_coupling_included": true, "bare_ionisation_energy_eV": 8.69, "bare_electron_affinity_eV": 0.78}, "fit": "2 cells of TbPO₄(100) on 2 of AgGaTe₂(101), with [001] along [010], in 86.1 Å² and 208 atoms; the film is strained by +4.6% and −1.0% in the plane and −1.2% along its normal", "values": {"valence_offset_eV": -3.61, "conduction_offset_eV": 3.24, "work_of_separation_J_per_m2": 0.4, "shortest_distance_across_A": 1.98, "interface_dipole_eV": -0.14, "alignment": "straddling (type I), with the lower conduction edge in AgGaTe₂ and the higher valence edge in AgGaTe₂"}, "standard_errors": {}, "definitions": {"valence_offset_eV": "The film's valence edge less the substrate's.", "conduction_offset_eV": "The film's conduction edge less the substrate's.", "work_of_separation_J_per_m2": "The energy to part the interface into two relaxed slabs, with the film still strained.", "shortest_distance_across_A": "The shortest distance between an atom of the substrate and one of the film.", "interface_dipole_eV": "How far joining raises the film's levels against the substrate's, from where a common vacuum level puts them."}, "search": ["the learned potential PET-MAD, with D3's dispersion, relaxed 32 placings of 2 pairs of endings, and has a work of separation of 0.40 J/m² for this one", "AgGaTe₂ ends, before relaxing and in one cell of its face, in Te, Ga at 0.6 Å, Te at 1.3 Å, Ga at 2.0 Å", "TbPO₄ ends, before relaxing and in one cell of its face, in O₂, Tb₂P₂O₄ at 1.2 Å, O₂ at 2.4 Å", "the potential has no spin, and was given Y in place of Tb"], "other_endings": ["in the same DFT with AgGaTe₂ ending in Ag, Te at 0.7 Å, Ag at 1.4 Å, Te at 2.2 Å, which ranks 0.08 J/m² behind: valence offset −3.63 eV, conduction offset +3.22 eV, dipole −0.05 eV and work of separation 0.32 J/m², with a bare ionisation energy of 5.11 eV for AgGaTe₂ and O–Ag nearest across (its joined cell's furthest atom, of Ag, moved 1.31 Å; less sure, for a rearranged joined cell and a rearranged bare slab)"], "bonding": "shortest distance across 1.98 Å (O–Ga, the film's atom first); contacts within 1.17 times their covalent radii and 0.7 Å of both atoms' shortest: O–Ga 1.2 per nm² at 1.98 Å, Tb–Te 3.5 per nm² at 3.27–3.74 Å", "structure": {"cell_A": [[6.32, 0.0, 0.0], [0.0, 13.622, 0.0], [0.0, 0.0, 56.0]], "symbols": "Ag Te Ag Te Ga Te Ga Te Ag Te Ag Te Ga Te Ga Te Ag Te Ag Te Ga Te Ga Te Ag Te Ag Te Ga Te Ga Te Ag Te Ag Te Ga Te Ga Te Ag Te Ag Te Ga Te Ga Te Ag Te Ag Te Ga Te Ga Te Ag Te Ag Te Ga Te Ga Te O O Tb Tb P P O O O O O O O O Tb Tb P P O O O O O O O O Tb Tb P P O O O O O O O O Tb Tb P P O O O O O O O O Tb Tb P P O O O O O O O O Tb Tb P P O O O O O O O O Tb Tb P P O O O O O O O O Tb Tb P P O O O O O O O O Tb Tb P P O O O O O O O O Tb Tb P P O O O O O O O O Tb Tb P P O O O O O O O O Tb Tb P P O O O O O O", "substrate_atoms": 64, "positions_from_the_learned_potential_A": [[6.15, 2.56, 7.68], [4.11, 4.02, 6.96], [5.97, 5.41, 8.39], [1.73, 1.2, 8.87], [3.24, 3.36, 9.32], [1.73, 5.39, 10.14], [0.01, 0.7, 10.81], [4.75, 2.71, 11.4], [6.32, 4.83, 12.22], [1.47, 0.09, 12.92], [3.16, 2.15, 13.62], [1.58, 4.28, 14.42], [3.16, 6.29, 15.02], [4.85, 1.55, 15.72], [6.32, 3.62, 16.42], [4.74, 5.64, 17.02], [3.16, 0.95, 17.82], [1.47, 3.02, 18.52], [3.16, 5.09, 19.22], [4.74, 0.4, 20.02], [6.32, 2.41, 20.62], [4.85, 4.48, 21.32], [6.32, 6.55, 22.02], [1.58, 1.76, 22.62], [3.18, 3.84, 23.46], [1.42, 5.88, 24.11], [0.22, 1.23, 25.06], [4.67, 3.26, 25.7], [6.14, 5.39, 26.15], [1.75, 0.56, 27.3], [3.12, 2.79, 27.78], [1.22, 4.56, 28.2], [3.0, 9.37, 7.68], [0.95, 10.84, 6.96], [2.81, 12.22, 8.39], [4.89, 8.01, 8.87], [0.09, 10.17, 9.32], [4.89, 12.2, 10.14], [3.17, 7.51, 10.81], [1.59, 9.52, 11.4], [3.16, 11.64, 12.22], [4.63, 6.9, 12.92], [6.32, 8.97, 13.62], [4.74, 11.09, 14.42], [6.32, 13.1, 15.02], [1.69, 8.36, 15.72], [3.16, 10.43, 16.42], [1.58, 12.45, 17.02], [6.32, 7.76, 17.82], [4.63, 9.83, 18.52], [0.0, 11.9, 19.22], [1.58, 7.21, 20.02], [3.16, 9.22, 20.62], [1.69, 11.29, 21.32], [3.16, 13.36, 22.02], [4.74, 8.57, 22.62], [6.28, 10.73, 23.5], [4.67, 12.92, 24.08], [3.33, 7.69, 24.85], [2.01, 10.12, 25.3], [3.26, 12.3, 26.24], [4.9, 7.47, 27.1], [6.1, 9.64, 26.42], [5.34, 11.71, 27.62], [0.56, 9.67, 49.04], [0.96, 13.08, 49.04], [2.99, 6.27, 47.82], [4.85, 9.68, 47.82], [1.58, 9.68, 47.93], [6.26, 13.08, 47.93], [2.61, 10.86, 47.94], [5.23, 11.9, 47.94], [2.61, 8.49, 47.94], [5.23, 7.45, 47.94], [0.86, 13.08, 46.65], [0.66, 9.68, 46.65], [3.7, 6.27, 45.68], [4.14, 9.68, 45.68], [6.31, 9.68, 44.49], [1.53, 13.08, 44.49], [4.7, 13.08, 44.49], [3.14, 9.68, 44.49], [5.68, 7.47, 44.49], [2.16, 8.48, 44.49], [5.68, 11.88, 44.49], [2.16, 10.88, 44.49], [4.11, 9.68, 43.29], [3.73, 6.27, 43.29], [0.57, 9.68, 42.29], [0.95, 13.08, 42.29], [3.13, 13.08, 41.09], [4.71, 9.68, 41.09], [1.55, 9.68, 41.09], [6.29, 13.08, 41.09], [2.52, 10.88, 41.09], [5.32, 11.88, 41.09], [2.53, 8.47, 41.09], [5.32, 7.47, 41.09], [0.95, 13.08, 39.89], [0.57, 9.68, 39.89], [3.73, 13.08, 38.89], [4.11, 9.68, 38.89], [6.29, 9.68, 37.69], [1.55, 13.08, 37.69], [4.71, 13.08, 37.69], [3.13, 9.68, 37.69], [5.68, 7.47, 37.69], [2.16, 8.47, 37.69], [5.69, 11.88, 37.69], [2.16, 10.88, 37.69], [4.11, 9.68, 36.49], [3.73, 6.27, 36.49], [0.57, 9.68, 35.49], [0.95, 13.08, 35.49], [3.14, 13.08, 34.32], [4.69, 9.68, 34.31], [1.54, 9.68, 34.29], [6.29, 13.09, 34.29], [2.51, 10.88, 34.28], [5.32, 11.89, 34.28], [2.51, 8.48, 34.29], [5.31, 7.47, 34.3], [0.97, 13.1, 33.1], [0.53, 9.68, 33.1], [3.78, 13.14, 32.16], [4.0, 9.67, 32.14], [6.12, 9.67, 30.97], [1.65, 13.05, 30.94], [4.73, 13.11, 30.91], [3.06, 9.65, 30.87], [5.76, 7.42, 30.85], [2.02, 8.48, 30.86], [5.73, 11.91, 30.94], [2.06, 10.85, 30.83], [4.08, 9.6, 29.75], [3.75, 6.18, 29.78], [0.56, 2.86, 49.04], [0.96, 6.27, 49.04], [2.99, 13.08, 47.82], [4.85, 2.86, 47.82], [1.58, 2.87, 47.93], [6.26, 6.27, 47.93], [2.61, 4.05, 47.94], [5.23, 5.09, 47.94], [2.61, 1.68, 47.94], [5.23, 0.64, 47.94], [0.86, 6.27, 46.65], [0.66, 2.87, 46.65], [3.7, 13.08, 45.68], [4.14, 2.87, 45.68], [6.31, 2.87, 44.49], [1.53, 6.27, 44.49], [4.7, 6.27, 44.49], [3.14, 2.87, 44.49], [5.68, 0.66, 44.49], [2.16, 1.66, 44.49], [5.68, 5.07, 44.49], [2.16, 4.06, 44.49], [4.11, 2.87, 43.29], [3.73, 13.08, 43.29], [0.57, 2.86, 42.29], [0.95, 6.27, 42.29], [3.13, 6.27, 41.09], [4.71, 2.86, 41.09], [1.55, 2.87, 41.09], [6.29, 6.27, 41.09], [2.52, 4.07, 41.09], [5.32, 5.07, 41.09], [2.53, 1.66, 41.09], [5.32, 0.66, 41.09], [0.95, 6.27, 39.89], [0.57, 2.86, 39.89], [3.73, 6.27, 38.89], [4.11, 2.87, 38.89], [6.29, 2.87, 37.69], [1.55, 6.27, 37.69], [4.71, 6.27, 37.69], [3.13, 2.87, 37.69], [5.68, 0.66, 37.69], [2.16, 1.66, 37.69], [5.69, 5.07, 37.69], [2.16, 4.07, 37.69], [4.11, 2.87, 36.49], [3.73, 13.08, 36.49], [0.57, 2.86, 35.49], [0.95, 6.27, 35.49], [3.13, 6.28, 34.32], [4.71, 2.86, 34.31], [1.55, 2.86, 34.29], [6.29, 6.27, 34.29], [2.53, 4.06, 34.26], [5.32, 5.07, 34.28], [2.53, 1.67, 34.27], [5.32, 0.67, 34.3], [0.97, 6.28, 33.1], [0.54, 2.84, 33.1], [3.78, 6.33, 32.16], [4.14, 2.76, 32.0], [6.27, 2.88, 30.95], [1.67, 6.28, 30.95], [4.73, 6.25, 30.92], [3.07, 2.83, 30.9], [5.76, 0.67, 30.84], [2.05, 1.67, 30.87], [5.72, 5.04, 31.01], [2.13, 4.04, 31.06], [3.91, 2.85, 29.58], [3.72, 13.13, 29.78]], "relaxed_positions_A": [[6.15, 2.56, 7.68], [4.11, 4.02, 6.96], [5.97, 5.41, 8.39], [1.73, 1.2, 8.87], [3.24, 3.36, 9.32], [1.73, 5.39, 10.14], [0.01, 0.7, 10.81], [4.75, 2.71, 11.4], [6.32, 4.83, 12.22], [1.47, 0.09, 12.92], [3.16, 2.15, 13.62], [1.58, 4.28, 14.42], [3.16, 6.29, 15.02], [4.85, 1.55, 15.72], [6.32, 3.62, 16.42], [4.74, 5.64, 17.02], [3.16, 0.95, 17.82], [1.47, 3.02, 18.52], [3.16, 5.09, 19.22], [4.74, 0.4, 20.02], [6.32, 2.41, 20.62], [4.85, 4.48, 21.32], [6.32, 6.55, 22.02], [1.58, 1.76, 22.62], [3.21, 3.82, 23.44], [1.42, 5.85, 24.1], [0.24, 1.2, 25.05], [4.67, 3.23, 25.69], [6.14, 5.36, 26.11], [1.75, 0.57, 27.32], [3.12, 2.8, 27.77], [1.2, 4.55, 28.17], [3.0, 9.37, 7.68], [0.95, 10.84, 6.96], [2.81, 12.22, 8.39], [4.89, 8.01, 8.87], [0.09, 10.17, 9.32], [4.89, 12.2, 10.14], [3.17, 7.51, 10.81], [1.59, 9.52, 11.4], [3.16, 11.64, 12.22], [4.63, 6.9, 12.92], [6.32, 8.97, 13.62], [4.74, 11.09, 14.42], [6.32, 13.1, 15.02], [1.69, 8.36, 15.72], [3.16, 10.43, 16.42], [1.58, 12.45, 17.02], [6.32, 7.76, 17.82], [4.63, 9.83, 18.52], [0.0, 11.9, 19.22], [1.58, 7.21, 20.02], [3.16, 9.22, 20.62], [1.69, 11.29, 21.32], [3.16, 13.36, 22.02], [4.74, 8.57, 22.62], [6.36, 10.68, 23.53], [4.69, 12.89, 24.09], [3.34, 7.63, 24.83], [2.08, 10.09, 25.36], [3.27, 12.31, 26.26], [4.93, 7.46, 27.07], [6.11, 9.63, 26.33], [5.4, 11.66, 27.62], [0.54, 9.69, 49.02], [0.94, 13.1, 49.02], [2.97, 6.29, 47.8], [4.83, 9.7, 47.8], [1.56, 9.7, 47.91], [6.23, 13.1, 47.91], [2.59, 10.88, 47.93], [5.21, 11.92, 47.92], [2.59, 8.52, 47.92], [5.21, 7.47, 47.92], [0.84, 13.1, 46.63], [0.64, 9.7, 46.63], [3.68, 6.29, 45.66], [4.12, 9.7, 45.66], [6.29, 9.7, 44.47], [1.51, 13.1, 44.47], [4.68, 13.1, 44.47], [3.12, 9.7, 44.47], [5.66, 7.49, 44.47], [2.14, 8.5, 44.47], [5.66, 11.9, 44.47], [2.14, 10.9, 44.47], [4.09, 9.7, 43.27], [3.71, 6.29, 43.27], [0.55, 9.7, 42.27], [0.93, 13.1, 42.27], [3.11, 13.1, 41.07], [4.69, 9.7, 41.07], [1.53, 9.7, 41.07], [6.27, 13.1, 41.07], [2.5, 10.9, 41.07], [5.3, 11.9, 41.07], [2.51, 8.5, 41.07], [5.29, 7.49, 41.07], [0.93, 13.1, 39.87], [0.55, 9.7, 39.87], [3.71, 13.1, 38.87], [4.09, 9.7, 38.87], [6.27, 9.7, 37.67], [1.53, 13.1, 37.67], [4.69, 13.1, 37.67], [3.11, 9.7, 37.67], [5.66, 7.5, 37.67], [2.14, 8.49, 37.67], [5.66, 11.9, 37.67], [2.13, 10.9, 37.67], [4.09, 9.7, 36.47], [3.71, 6.29, 36.47], [0.55, 9.7, 35.47], [0.93, 13.1, 35.47], [3.12, 13.1, 34.28], [4.66, 9.7, 34.27], [1.51, 9.7, 34.26], [6.28, 13.11, 34.26], [2.48, 10.9, 34.25], [5.3, 11.91, 34.26], [2.49, 8.5, 34.26], [5.3, 7.49, 34.28], [0.95, 13.12, 33.07], [0.51, 9.7, 33.07], [3.76, 13.17, 32.12], [3.96, 9.69, 32.09], [6.1, 9.69, 30.89], [1.62, 13.08, 30.88], [4.71, 13.13, 30.88], [3.04, 9.67, 30.83], [5.74, 7.44, 30.82], [2.0, 8.51, 30.81], [5.7, 11.93, 30.94], [2.04, 10.87, 30.79], [4.05, 9.61, 29.71], [3.73, 6.2, 29.75], [0.54, 2.88, 49.02], [0.94, 6.29, 49.02], [2.97, 13.1, 47.8], [4.83, 2.89, 47.8], [1.56, 2.89, 47.91], [6.23, 6.29, 47.91], [2.59, 4.07, 47.93], [5.21, 5.11, 47.92], [2.59, 1.7, 47.92], [5.21, 0.66, 47.92], [0.84, 6.29, 46.63], [0.64, 2.89, 46.63], [3.68, 13.1, 45.66], [4.12, 2.89, 45.66], [6.29, 2.89, 44.47], [1.51, 6.29, 44.47], [4.68, 6.29, 44.47], [3.12, 2.89, 44.47], [5.66, 0.68, 44.47], [2.14, 1.69, 44.47], [5.66, 5.09, 44.47], [2.14, 4.09, 44.47], [4.09, 2.89, 43.27], [3.71, 13.1, 43.27], [0.55, 2.88, 42.27], [0.93, 6.29, 42.27], [3.11, 6.29, 41.07], [4.69, 2.89, 41.07], [1.53, 2.89, 41.07], [6.27, 6.29, 41.07], [2.5, 4.09, 41.07], [5.3, 5.09, 41.07], [2.51, 1.68, 41.07], [5.29, 0.68, 41.07], [0.93, 6.29, 39.87], [0.55, 2.89, 39.87], [3.71, 6.29, 38.87], [4.09, 2.89, 38.87], [6.27, 2.89, 37.67], [1.53, 6.29, 37.67], [4.69, 6.29, 37.67], [3.11, 2.89, 37.67], [5.66, 0.68, 37.67], [2.14, 1.68, 37.67], [5.66, 5.09, 37.67], [2.13, 4.09, 37.67], [4.09, 2.89, 36.47], [3.71, 13.1, 36.47], [0.55, 2.88, 35.47], [0.93, 6.29, 35.47], [3.11, 6.3, 34.28], [4.69, 2.88, 34.28], [1.52, 2.88, 34.26], [6.27, 6.29, 34.27], [2.51, 4.08, 34.24], [5.3, 5.09, 34.27], [2.51, 1.69, 34.26], [5.3, 0.69, 34.28], [0.95, 6.3, 33.08], [0.52, 2.87, 33.08], [3.75, 6.37, 32.13], [4.14, 2.77, 31.99], [6.25, 2.9, 30.89], [1.64, 6.29, 30.9], [4.71, 6.27, 30.89], [3.07, 2.86, 30.89], [5.75, 0.68, 30.8], [2.05, 1.7, 30.84], [5.68, 5.06, 31.0], [2.14, 4.07, 31.08], [3.92, 2.89, 29.58], [3.72, 13.13, 29.74]], "largest_force_eV_per_A": 0.063}, "notes_on_the_results": {"warnings": ["In the slab of TbPO₄, the elements' potentials have shifted from the bulk's by amounts that differ by 0.30 eV, and their mean places its edges.", "The joined cell has rearranged, moving an atom of Ga in AgGaTe₂ by 1.3 Å, and another search could end elsewhere."]}, "run_times": ["structure search with the learned potential PET-MAD and D3 (208 atoms): 627 s on 16 vCPUs (AMD EPYC).", "r²SCAN+rVV10 potentials and edges of a bulk crystal in our DFT code, 2 runs (8 to 12 atoms): 5 to 8 s each on 16 vCPUs (AMD EPYC).", "HSE06 band edges of a bulk crystal in our DFT code (8 atoms): 13 s on 16 vCPUs (AMD EPYC).", "HSE06 band edges of a bulk crystal in our DFT code (12 atoms): 36 s on 16 vCPUs (AMD EPYC).", "r²SCAN+rVV10 relaxation of a slab in our DFT code, 5 runs (64 to 208 atoms): 113 to 2,653 s each on 16 vCPUs (AMD EPYC, Intel Xeon).", "r²SCAN+rVV10 single point of a slab in our DFT code, 5 runs (64 to 208 atoms): 44 to 548 s each on 16 vCPUs (AMD EPYC, Intel Xeon)."]}